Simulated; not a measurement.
{"film": "amorphous In–Ga–Zn oxide (In:Ga:Zn = 1:4:1)", "defect": "one H in an oxygen vacancy", "series": "Single H atoms in oxygen vacancies in amorphous In–Ga–Zn oxide (In:Ga:Zn = 1:4:1), from site to site", "method": "Plane-wave PAW DFT in our DFT code, at the one k-point (¼, ¼, ¼) and at the film's own fixed lattice. r²SCAN found the structures, with the middle of a smooth cutoff at 330 eV in the searches and then at 540 eV. HSE06, DD-PBE0 and HISS are single points at those structures, at 510 eV. DD-PBE0 has 1/ε∞ = 0.294 of exact exchange, by the film's calculated ε∞, and HISS is a double range-separated hybrid. An even number of electrons was relaxed without spin, and then tested for a lower magnetic state in r²SCAN, but in the hybrids only at saddles with a narrow gap. \"HSE06, relaxed\" is no single point, but has each structure converged again in HSE06. At each charge DFT relaxed starting structures about the site, and for a full shell that stayed there a learned potential proposed more. The lowest form at the site was taken, which needn't be the lowest in the cell. Where hops were searched, it then settled, step by step, into any lower minimum that it reaches with its electrons kept, either over less than 0.2 eV or, if that minimum is no hop away, by a way no higher than its lowest hop. Values are for the settled form unless they say otherwise. Only forms with the H on metal were searched, and a hydroxyl beside trapped electrons may lie lower. Further electrons count as the defect's if a metal within 4.2 Å of the H has a good share of them, so their trap may be a new bond beside it. Some starts at −1 moved metals or an O by 1 to 3 Å to make room for one, and how fast such a form arises is unknown. The learned potential followed up only the first round of those starts, and only where that gave a new or lower form. A hop moves an O or H by over 1.5 Å to another site, or changes what an H is bonded to. It keeps any trapped electrons at every minimum and saddle on its way, and in r²SCAN has a barrier back of at least 0.15 eV. Its barrier is r²SCAN's highest saddle over the start, with no zero-point energy or correction for images. Where it has several, those within 0.1 eV of that one were tested too, and some lower ones, as where its prefactor is large. Its rate adds the waiting time over any of them that lengthens the wait by a quarter or more in some method. An untested one may still be the slowest. A rate is along that one way, and counts no time in any minimum but the start. A hop's end may fall further. A single hop may be undone, so these aren't the activation energies of diffusion. Climbing-image nudged elastic bands (NEBs) ran towards the likeliest neighbouring minima. A saddle was sought at each hump, and any that converged was relaxed down both sides, until saddles, or NEBs with no hump, joined the two ends, or a few rounds had run. The lowest hops found are given, with each sort of end in turn. Rates are from harmonic transition-state theory with quantum modes and no thermal expansion, times Skodje and Truhlar's tunnelling factor for a parabolic barrier. A prefactor is one saddle's rate divided by exp(−barrier/kT), so it includes the zero-point energy, which the barrier leaves out. Every method's rate has r²SCAN's prefactor, in which any other mode within 15 cm⁻¹ of zero counts as 15. The modes are the whole cell's, at the lower cutoff. Structures and charges are r²SCAN's. In, Ga and Zn count as bonded to O within 2.65, 2.35 and 2.5 Å, and to H within 2.45, 2.2 and 2.25. A bond to O is broken or made if it passes that by 0.15 Å on both sides. Coordinates are in Å from the O, the vacant site, the H or the middle of two H.", "film's_making": "The film is modelled by 8 cubic, periodic and stoichiometric cells of 174 atoms, with no surface and no hydrogen of their own. A learned potential cooled each from a melt, at 10 K/ps from 1,900 to 700 K, at no pressure. r²SCAN relaxed the cells to zero pressure, though a cube keeps a shear stress of about 1 GPa, and aged them: it put a vacancy (neutral, and +2) or a proton at each O, or a hydride beside each metal atom, relaxed, undid that and relaxed again, and kept any form that was over 0.04 eV lower with no O–O or metal–metal bond. A wider search can still find lower ones. A sputtered or ALD film isn't made so, and its structure may differ.", "known_errors": "At 34 sites r²SCAN's search was repeated with twice the effort and another seed. Of their 50 lowest barriers, 37 stayed within 0.05 eV. The rest moved by a median of 24%, and three several-fold, mostly as the defect began in another form. At the full cutoff and with opposite finite differences, 12 hops' r²SCAN prefactors moved by 0.08 of a decade (root mean square; 20%), but the harmonic approximation itself wasn't tested. Converged again in cells eight times as large, in r²SCAN at the lower cutoff, 61 barriers moved by 0.10 eV (root mean square; 12% of their mean), and most where the defect rearranges the film widely. Nine more had saddles whose filled level lay over r²SCAN's conduction edge or within 0.3 eV of it, and at least four of those ionised. Even with their electrons kept at the defect, the nine fell by 25% on average (17% in HSE06 at those structures), and two by over 75%. At the same structures, 31 r²SCAN barriers differed in VASP by 0.05 eV (root mean square; 6%). Against the RPA at the same structures, 36 barriers of defects with H were on average 12% lower in r²SCAN, and 7 to 8% in HSE06 and DD-PBE0, while HISS's scattered by 12%. For 24 of bare vacancies, the root mean square difference was 5% in HSE06 and DD-PBE0, 10% in r²SCAN and 14% in HISS.", "lab_check": "We found no measured barrier or rate that is known to be this defect's, so these values are unchecked. Models of films' anneals and transistors' drift that were built on like calculations have missed their tests against measurements.", "cell": {"atoms": "In12 Ga48 Zn12 O102", "side_Å": 12.89, "film's_density_g/cm³": 5.53}, "site": "cell 7, site 170 (Ga2Zn), an O that was chosen at random, apart from its cell's others", "charges": [{"charge": "+1", "start": {"vacant_O_site_in_the_perfect_film": {"its_metals_(and_how_many_O_each_has)": "Ga at 1.82 Å (4 O), Ga at 1.83 Å (4 O), Zn at 2.02 Å (5 O)", "Bader_charge_e": -1.3, "electron's_potential_energy_over_the_mean_at_O_eV": -0.06}, "hydrogen_is": "H on metal", "hydrogen": [{"nearest_O_Å": 2.638, "its_metals": "Ga at 1.71 Å (3 O), Ga at 1.80 Å (3 O)", "Bader_charge_e": -0.45}]}, "search": "36 relaxations at neighbouring places, 21 NEBs and 27 saddles", "hops": [{"hop": "from H on metal to a hydroxyl", "saddles_on_the_way": 1, "H_moves_Å": [2.85], "film's_change": {"furthest_move": "O by 0.79 Å", "move_over_0.5_Å": "2 O", "bonds_broken": "1 Ga–O and 1 Zn–O"}, "saddle": {"its_unstable_mode_moves_most": "H", "hydrogen": [{"nearest_O_Å": 1.471, "its_metals": "Ga at 1.89 Å (3 O), Ga at 2.16 Å (3 O)", "Bader_charge_e": -0.07}], "atoms_within_3.5_Å_of_the_moving_H_xyz": "H 0.00 0.00 0.00; O 0.45 -0.98 1.00; Ga 0.89 0.49 -1.59; Ga -1.76 1.16 -0.47; Zn -0.92 -2.13 -0.01; O 2.26 -0.83 -1.46; O -2.00 1.84 1.19; Ga 0.09 -0.83 2.88; In 2.11 -2.20 0.19; O 1.88 2.04 -1.45; O 0.57 2.44 2.26; O -1.74 -0.51 2.86; O 0.40 -3.31 -0.81; O 0.41 0.87 -3.36", "imaginary_wavenumber_cm⁻¹": 1253}, "end": {"hydrogen_is": "a hydroxyl", "hydrogen": [{"nearest_O_Å": 0.976, "next_O_Å": 2.35, "between_those_O_Å": 3.17, "nearest_O's_metals": "Ga at 1.88 Å (4 O), In at 2.27 Å (6 O)", "Bader_charge_e": 0.61}], "trapped_electrons": {"of_the_highest_filled_level": "Ga with 3 O has 12% (and gains 0.56 e), Ga with 3 O has 11% (and gains 0.61 e), Zn with 3 O has 7% (and gains 0.18 e)", "closest_of_those_metals": "Ga–Ga at 2.79 Å, against 3.23 in the perfect film"}}, "end_over_the_start_eV": {"r²SCAN": -0.55, "HSE06": -0.62, "DD-PBE0": -0.59, "HISS": -0.52}, "barrier_eV": {"r²SCAN": 0.89, "HSE06": 0.94, "DD-PBE0": 1.0, "HISS": 1.15, "HSE06, relaxed": 0.94}, "barrier's_range_across_methods": {"eV": 0.26, "percent_of_their_mean": 27}, "zero-point_change_eV": -0.09, "rates": {"100 °C": {"prefactor_THz": 570.0, "log10_of_the_rate_per_second": {"r²SCAN": 2.7, "HSE06": 2.1, "DD-PBE0": 1.3, "HISS": -0.8, "HSE06, relaxed": 2.1}, "range_in_decades": 3.5, "H's_rate_over_D's": 3.8}, "250 °C": {"prefactor_THz": 170.0, "log10_of_the_rate_per_second": {"r²SCAN": 5.7, "HSE06": 5.2, "DD-PBE0": 4.6, "HISS": 3.1, "HSE06, relaxed": 5.2}, "range_in_decades": 2.5, "H's_rate_over_D's": 2.2}, "400 °C": {"prefactor_THz": 110.0, "log10_of_the_rate_per_second": {"r²SCAN": 7.4, "HSE06": 7.0, "DD-PBE0": 6.6, "HISS": 5.4, "HSE06, relaxed": 7.0}, "range_in_decades": 2.0, "H's_rate_over_D's": 1.8}}, "notes": ["At the end, relaxing in HSE06 led to another structure, with a move of 0.6 Å, so that has no value."]}, {"hop": "from H on metal to a hydroxyl", "saddles_on_the_way": 3, "H_moves_Å": [2.86], "film's_change": {"furthest_move": "Zn by 1.14 Å", "move_over_0.5_Å": "1 Zn and 2 O", "bonds_broken": "1 In–O, 1 Ga–O and 1 Zn–O", "bonds_made": "1 Ga–O and 1 Zn–O"}, "saddle": {"its_unstable_mode_moves_most": "H", "hydrogen": [{"nearest_O_Å": 1.47, "its_metals": "Ga at 1.91 Å (3 O), Zn at 2.08 Å (4 O)", "Bader_charge_e": -0.03}], "atoms_within_3.5_Å_of_the_moving_H_xyz": "H 0.00 0.00 0.00; O -0.64 -1.31 -0.18; Ga -0.62 1.66 0.71; Zn 0.61 -1.39 1.43; Ga 2.08 1.10 -0.42; O -2.39 1.23 0.36; Ga -0.47 -1.92 -1.96; O 1.20 -1.35 -2.45; O 1.65 1.59 -2.16; O -0.79 3.02 -0.58; O 1.97 -0.44 2.46; O 1.78 -2.66 0.50; O -0.66 2.37 2.40; Ga -1.70 -3.00 0.29; O -0.69 -2.33 2.47; O 3.48 -0.16 -0.22", "imaginary_wavenumber_cm⁻¹": 1316}, "end": {"hydrogen_is": "a hydroxyl", "hydrogen": [{"nearest_O_Å": 0.992, "next_O_Å": 1.78, "between_those_O_Å": 2.75, "nearest_O's_metals": "Ga at 2.01 Å (4 O), Ga at 2.02 Å (5 O), Zn at 2.10 Å (4 O)", "Bader_charge_e": 0.63}], "trapped_electrons": {"of_the_highest_filled_level": "Ga with 3 O has 16% (and gains 0.61 e), Ga with 3 O has 15% (and gains 0.61 e)", "closest_of_those_metals": "Ga–Ga at 2.61 Å, against 3.23 in the perfect film"}}, "end_over_the_start_eV": {"r²SCAN": -0.43, "HSE06": -0.43, "DD-PBE0": -0.35, "HISS": -0.18, "HSE06, relaxed": -0.42}, "barrier_eV": {"r²SCAN": 1.57, "HSE06": 1.69, "DD-PBE0": 1.79, "HISS": 2.06, "HSE06, relaxed": 1.69}, "barrier's_range_across_methods": {"eV": 0.49, "percent_of_their_mean": 28}, "zero-point_change_eV": -0.14, "rates": {"100 °C": {"prefactor_THz": 19000.0, "log10_of_the_rate_per_second": {"r²SCAN": -4.9, "HSE06": -6.5, "DD-PBE0": -7.9, "HISS": -11.5, "HSE06, relaxed": -6.5}, "range_in_decades": 6.6, "H's_rate_over_D's": 4.5}, "250 °C": {"prefactor_THz": 4100.0, "log10_of_the_rate_per_second": {"r²SCAN": 0.5, "HSE06": -0.6, "DD-PBE0": -1.6, "HISS": -4.2, "HSE06, relaxed": -0.7}, "range_in_decades": 4.7, "H's_rate_over_D's": 2.3}, "400 °C": {"prefactor_THz": 2300.0, "log10_of_the_rate_per_second": {"r²SCAN": 3.6, "HSE06": 2.7, "DD-PBE0": 2.0, "HISS": 0.0, "HSE06, relaxed": 2.7}, "range_in_decades": 3.7, "H's_rate_over_D's": 1.9}}, "notes": ["Its prefactor is unusually large, as the modes are much softer at the saddle. The harmonic rate may be too high, or another of its saddles may limit it."]}, {"hop": "H moves among the metals", "saddles_on_the_way": 1, "H_moves_Å": [4.25], "film's_change": {"furthest_move": "Ga by 1.02 Å", "move_over_0.5_Å": "3 Ga and 3 O", "bonds_broken": "4 Ga–O and 1 Zn–O", "bonds_made": "1 Ga–O"}, "saddle": {"its_unstable_mode_moves_most": "H", "hydrogen": [{"nearest_O_Å": 2.444, "its_metals": "Zn at 1.57 Å (3 O)", "Bader_charge_e": -0.43}], "atoms_within_3.5_Å_of_the_moving_H_xyz": "H 0.00 0.00 0.00; Zn -0.77 -1.20 0.67; Ga -1.66 1.45 -0.44; Ga 0.24 1.65 1.64; O -1.50 1.25 1.47; O 1.10 2.22 0.17; O -0.66 1.63 -1.94; O 1.00 -2.36 0.54; Zn 1.31 1.66 -1.70; O -3.11 0.32 -0.65; O -1.39 -2.91 -0.23; O 0.28 -2.00 -2.59; Ga 1.34 -2.77 -1.30; O -2.15 -1.71 1.94", "imaginary_wavenumber_cm⁻¹": 179}, "end": {"hydrogen_is": "H on metal", "hydrogen": [{"nearest_O_Å": 2.502, "its_metals": "Ga at 1.73 Å (4 O), Zn at 1.74 Å (4 O), Zn at 2.19 Å (4 O)", "Bader_charge_e": -0.48}]}, "end_over_the_start_eV": {"r²SCAN": 2.29, "HSE06": 2.23, "DD-PBE0": 2.2, "HISS": 2.15, "HSE06, relaxed": 2.2}, "barrier_eV": {"r²SCAN": 2.45, "HSE06": 2.36, "DD-PBE0": 2.31, "HISS": 2.23, "HSE06, relaxed": 2.35}, "barrier's_range_across_methods": {"eV": 0.22, "percent_of_their_mean": 9}, "zero-point_change_eV": 0.06, "rates": {"100 °C": {"prefactor_THz": 17.0, "log10_of_the_rate_per_second": {"r²SCAN": -19.8, "HSE06": -18.6, "DD-PBE0": -17.9, "HISS": -16.9, "HSE06, relaxed": -18.5}, "range_in_decades": 2.9, "H's_rate_over_D's": 1.1}, "250 °C": {"prefactor_THz": 29.0, "log10_of_the_rate_per_second": {"r²SCAN": -10.1, "HSE06": -9.3, "DD-PBE0": -8.8, "HISS": -8.0, "HSE06, relaxed": -9.2}, "range_in_decades": 2.1, "H's_rate_over_D's": 1.1}, "400 °C": {"prefactor_THz": 37.0, "log10_of_the_rate_per_second": {"r²SCAN": -4.8, "HSE06": -4.1, "DD-PBE0": -3.7, "HISS": -3.1, "HSE06, relaxed": -4.0}, "range_in_decades": 1.6, "H's_rate_over_D's": 1.1}}}]}], "note_on_the_runs": "A run of rough relaxations has up to four, with the time of all and the steps of the longest.", "run_times": ["rough r²SCAN relaxations of a search, in our DFT code, 9 runs (174 atoms): 436 to 993 s each on 4 vCPUs (AMD EPYC, Intel Xeon).", "rough r²SCAN bands, with their saddles and descents, in our DFT code, 21 runs (174 atoms): 81 to 3,321 s each on 8 vCPUs (AMD EPYC, Intel Xeon).", "r²SCAN saddle search and single point, in our DFT code, 3 runs (174 atoms): 237 to 918 s each on 8 vCPUs (AMD EPYC, Intel Xeon).", "single points in HSE06, DD-PBE0, HISS, with the search for lower states, in our DFT code, 6 runs (174 atoms): 41 to 70 s each on one H100.", "HSE06 saddle search and single point, in our DFT code, 3 runs (174 atoms): 28 to 36 s each on one H100.", "r²SCAN relaxation and single point, in our DFT code, 3 runs (174 atoms): 161 to 269 s each on 8 vCPUs (AMD EPYC, Intel Xeon).", "HSE06 relaxation and single point, in our DFT code, 3 runs (174 atoms): 24 to 40 s each on one H100.", "the whole cell's rough r²SCAN force constants, by finite differences, in our DFT code, 4 runs (174 atoms): 12,563 to 18,211 s each on 4 vCPUs (AMD EPYC, Intel Xeon)."]}